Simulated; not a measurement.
{"formula": "Ca4Pd4Ge3", "space_group": "C2/c", "property": "orbital make-up of the electronic states", "method": {"name": "r²SCAN, with Löwdin's projections of the states", "program": "our DFT code", "known_error": "In our tests on 61 crystals, our DFT code and VASP agreed within 0.05 eV on a centre and 1 point on a share nine times in ten, but another choice of orbitals often changes a share by 10 to 60% of itself, and typically moves a centre by 0.1 eV, or by 0.3 for an early metal's d and 0.7 for a metal's p."}, "notes": ["Our DFT code projects the states on free atoms' orbitals, made orthogonal by Löwdin's method, and our own script averages over energy, so counts and shares are approximate.", "A shell's centre is the mean energy of the middle 80% of its filled states, over all its element's atoms, and its marks are the means around their 10% and 90% points. Its count includes its share of the bonds, so a formally empty shell has one too.", "Energies are from the Fermi level, and states are counted down to −12 eV, or −17 for Ge 4s and Ge 4p. A shell may have gaps between its marks, so its centre is a mean and needn't be a level. Weight in a distant band can pull a mark far out, and the centre too.", "Densities of states are of both spins, and are converged to about 5%, except beside narrow peaks and in dips. Those at the Fermi level are averaged over about 0.1 eV, so beside a steep edge they take in its tail.", "The rest of the states lies in shells that aren't named, such as most elements' outer s, or in no orbital, as between the atoms. Most metals' empty p shells aren't projected on, so their neighbours' counts and shares take in part of that weight.", "The empty d shell of Ca is projected on for the shares, and not for the counts.", "The d shell of Ca is wide enough to take in part of the neighbours' states, so its weight at the Fermi level can be too high."], "caution": "The crystal's structure or ground state is in some doubt; see the notes after the results.", "structure": {"cell": {"a": 21.233, "b": 5.67, "c": 7.95, "beta": 109.5}, "sites": [["Ca", "8f", 0.0673, 0.1388, 0.1712], ["Ca", "8f", 0.1701, 0.3765, 0.9025], ["Pd", "8f", 0.0615, 0.3679, 0.5196], ["Pd", "8f", 0.2227, 0.1407, 0.3183], ["Ge", "4e", 0, 0.6388, 0.25], ["Ge", "8f", 0.1695, 0.1279, 0.5606]], "relaxed_in": "r²SCAN", "starting_structure": "a guess, made by putting other elements into another crystal's structure, and relaxing or resizing it with learned potentials"}, "values": {"filled_shells": {"Pd 4d": {"electrons_per_atom": 9.4, "centre_eV": -3.37, "lower_mark_eV": -4.5, "upper_mark_eV": -2.2}, "Ge 4s": {"electrons_per_atom": 1.6, "centre_eV": -8.78, "lower_mark_eV": -9.6, "upper_mark_eV": -3.7}, "Ge 4p": {"electrons_per_atom": 3.5, "centre_eV": -2.67, "lower_mark_eV": -4.8, "upper_mark_eV": -0.5}}, "states_at_the_fermi_level_per_eV_per_atom": 0.37, "mean_states_per_eV_per_atom_in_ranges_from_the_fermi_level": {"−1.5 to 0 eV": 0.44, "−0.3 to 0 eV": 0.36, "0 to 0.3 eV": 0.35, "0 to 1.5 eV": 0.39}, "shares_at_the_fermi_level_percent": {"Ge 4p": 40, "Ca 3d": 24, "Pd 4d": 21, "Ge 4s": 2, "the rest": 12}, "states_at_the_fermi_level_per_eV_per_atom_of_its_element": {"Ca 3d": 0.25, "Pd 4d": 0.21, "Ge 4s": 0.029, "Ge 4p": 0.54}}, "ground_state": {"method": "r²SCAN", "program": "our DFT code", "energy_above_hull_meV_per_atom": 0, "magnetic_order": "none"}, "notes_on_the_results": {"notes": ["Within 1.5 eV of the Fermi level the density of states, per eV and atom and averaged over about 0.1 eV, is highest (0.69) at the upper end of that range. Within 1.5 eV of the Fermi level it is lowest (0.30) at +1.10 eV.", "The remaining notes are on the crystal's structure and ground state.", "Learned potentials relaxed some other structures of this formula and put them higher, and DFT didn't calculate them, so one may still be lower."]}, "run_times": {"this_property": ["Our DFT code, r²SCAN single point with density of states, 2 runs (22 atoms, 245 k-points, 1,296-point k-mesh for the density of states): 5.3 to 7.0 min each on 16 vCPUs (Intel Xeon).", "Of these, the runs added for the analysis of the shells (methods run: r²SCAN) used 84 vCPU-minutes.", "Of these, the runs added for the analysis of the Fermi level (methods run: r²SCAN) used 1.9 vCPU-hours.", "A calculation may also rest on runs that weren't added for it."]}}